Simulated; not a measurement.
{"material": "Pmc2₁ AlInN₂(010) [wurtzite (10-10)] on P6₃mc GaN(10-10)", "family": "junctions of semiconductors and insulators", "design": {"substrate": "GaN", "film": "AlInN2", "fit": 1}, "method": "One abrupt interface between two stoichiometric slabs in vacuum, at 0 K, with the film strained to the substrate. Indices are on the axes of each space group's standard setting. Each crystal was relaxed beforehand in r²SCAN+rVV10 in VASP. The learned potential PET-MAD ranked its faces and endings, and with D3 chose the arrangement, and but for magnetic metals and some other magnets set the film's thinning and inner displacements and each slab's far face, which DFT holds as they are. r²SCAN+rVV10 in our DFT code (PAW, 480 eV, dipole correction) relaxed up to 6 Å on each side of the interface, and the same atoms of each slab alone, for up to three pairs of endings. The values are those of the pair with the highest work of separation less the cost of its two cuts, which is the potential's less what the bare slabs gain in DFT. Band edges are those of the unstrained bulk crystals in HSE06, plus any spin–orbit shift from r²SCAN in VASP, lined up by the atoms' potentials in each slab's middle, and followed to the interface along any field there.", "check_against_measurements": {"summary": "The valence offsets were compared with published measurements on 103 pairs, whatever face was measured, and the conduction offsets on 40, many of them derived from measured gaps. They were 0.91 and 0.93 eV off (root mean square). Half of the valence offsets were within 0.38 eV, but 19 missed by over 1 eV, and the worst by 3.9 eV. Sorted afterwards, those with a face that is said to be made neutral by a partly filled plane, or with a warning of a field, did no better than predicting no change, and those with a gap of over 6 eV were about 1.2 eV off. The work and the dipole are unchecked. About a fifth of the library was added after this comparison: most of its magnets, ordered alloys and semimetals, every crystal of over 24 atoms, and those with Pr, Nd or a noble gas.", "properties": {"valence offset": {"bar": "missed, with a mean error in a change of 0.92 eV, against a bar of 0.35 and 1.76 for predicting no change", "least_change_taken_as_resolved": "0.95 eV"}, "conduction offset": {"bar": "missed, with a mean error in a change of 0.70 eV, against a bar of 0.35 and 1.42 for predicting no change", "least_change_taken_as_resolved": "0.95 eV"}}}, "warnings": ["Under this face, AlInN₂'s ordered cell has planes with unlike shares of In and Al, where a random alloy's are alike. So its bare levels and the values belong to this ordering and ending, and needn't be the alloy's.", "AlInN₂ is a small ordered cell, which stands for a crystal whose mixed atoms are usually disordered. Its gap and band edges may differ from a random one's by a few tenths of an eV.", "Nothing tests how far the two crystals would react in time, or whether this interface could be grown. Other faces, endings or oxygen contents can give very different values."], "substrate": {"formula": "GaN", "space_group": "P6_3mc", "lattice_lengths_A": [3.182, 3.182, 5.183], "face": "(10-10)", "cells_in_the_ending": 1, "outer_planes_before_relaxing": "GaN, GaN at 0.9 Å, GaN at 2.8 Å", "on_the_relaxed_bare_face": "each element's outermost atom lies at a depth of 0.0 Å for N and 0.2 Å for Ga", "hse06_gap_eV": 3.2, "r2scan_rvv10_gap_without_spin_orbit_coupling_eV": 2.32, "spin_orbit_coupling_included": true, "bare_ionisation_energy_eV": 6.54, "bare_electron_affinity_eV": 3.34}, "film": {"formula": "AlInN2", "space_group": "Pmc2_1", "lattice_lengths_A": [3.288, 5.762, 5.368], "face": "(010)", "cells_in_the_ending": 1, "outer_planes_before_relaxing": "InN, AlN at 1.0 Å, AlN at 2.7 Å", "on_the_relaxed_bare_face": "each element's outermost atom lies at a depth of 0.0 Å for N, 0.1 Å for In and 0.9 Å for Al", "note": "The lattice lengths are the unstrained crystal's, and the bare levels the strained film's.", "hse06_gap_eV": 2.51, "r2scan_rvv10_gap_without_spin_orbit_coupling_eV": 1.75, "spin_orbit_coupling_included": true, "bare_ionisation_energy_eV": 5.83, "bare_electron_affinity_eV": 3.31}, "fit": "1 cell of AlInN₂(010) on 1 of GaN(10-10), with [100] along [1-210], in 16.5 Å² and 60 atoms; the film is strained by −3.2% and −3.5% in the plane and +2.7% along its normal", "values": {"valence_offset_eV": 0.01, "conduction_offset_eV": -0.67, "work_of_separation_J_per_m2": 4.1, "shortest_distance_across_A": 1.96, "interface_dipole_eV": -0.7, "alignment": "between types I and II, as the two valence edges are nearly level"}, "standard_errors": {}, "definitions": {"valence_offset_eV": "The film's valence edge less the substrate's.", "conduction_offset_eV": "The film's conduction edge less the substrate's.", "work_of_separation_J_per_m2": "The energy to part the interface into two relaxed slabs, with the film still strained.", "shortest_distance_across_A": "The shortest distance between an atom of the substrate and one of the film.", "interface_dipole_eV": "How far joining raises the film's levels against the substrate's, from where a common vacuum level puts them."}, "search": ["the learned potential PET-MAD, with D3's dispersion, relaxed 32 placings, and has a work of separation of 4.07 J/m² for this one", "GaN ends, before relaxing and in one cell of its face, in GaN, GaN at 0.9 Å, GaN at 2.8 Å", "AlInN₂ ends, before relaxing and in one cell of its face, in InN, AlN at 1.0 Å, AlN at 2.7 Å", "AlInN₂'s indices are on its ordered cell's axes, and its (010) is the (10-10) face of its parent wurtzite"], "other_endings": [], "bonding": "shortest distance across 1.96 Å (N–Ga, the film's atom first); contacts within 1.17 times their covalent radii and 0.7 Å of both atoms' shortest: N–Ga 6.1 per nm² at 1.96 Å, In–N 6.1 per nm² at 2.13 Å", "structure": {"cell_A": [[3.182, 0.0, 0.0], [0.0, 5.183, 0.0], [0.0, 0.0, 56.0]], "symbols": "Ga N Ga N Ga N Ga N Ga N Ga N Ga N Ga N Ga N Ga N Ga N Ga N Ga N Ga N In N Al N N Al N In In N Al N N Al N In In N Al N N Al N In In N Al N N Al N In", "substrate_atoms": 28, "positions_from_the_learned_potential_A": [[3.18, 5.01, 7.84], [0.0, 3.22, 7.57], [1.59, 2.61, 8.38], [1.59, 0.66, 8.45], [1.59, 5.16, 10.35], [1.59, 3.22, 10.3], [0.0, 2.61, 11.21], [3.18, 0.65, 11.22], [3.18, 5.18, 13.06], [3.18, 3.23, 13.06], [1.59, 2.59, 13.97], [1.59, 0.64, 13.97], [1.59, 5.18, 15.81], [1.59, 3.23, 15.81], [0.0, 2.59, 16.73], [0.0, 0.64, 16.73], [3.18, 5.18, 18.57], [3.18, 3.23, 18.57], [1.59, 2.59, 19.49], [1.59, 0.64, 19.49], [1.59, 5.18, 21.31], [1.59, 3.23, 21.33], [0.0, 2.59, 22.25], [0.0, 0.64, 22.21], [0.0, 5.18, 24.03], [0.0, 3.23, 24.09], [1.59, 2.59, 25.02], [1.59, 0.65, 24.91], [1.6, 2.47, 48.33], [1.6, 0.43, 48.43], [0.01, 5.18, 47.55], [0.01, 3.34, 47.3], [0.01, 0.74, 45.79], [0.01, 2.57, 45.58], [1.6, 3.06, 44.69], [1.6, 0.03, 44.62], [1.6, 2.61, 42.6], [1.6, 0.46, 42.5], [0.01, 5.16, 41.58], [0.01, 3.31, 41.42], [0.01, 0.72, 39.88], [0.01, 2.57, 39.71], [1.6, 3.05, 38.79], [1.6, 0.02, 38.7], [1.6, 2.61, 36.68], [1.6, 0.46, 36.59], [0.01, 5.16, 35.66], [0.01, 3.31, 35.5], [0.01, 0.72, 33.96], [0.01, 2.57, 33.79], [1.6, 3.05, 32.87], [1.6, 0.02, 32.78], [1.6, 2.61, 30.77], [1.6, 0.46, 30.69], [0.01, 5.17, 29.78], [0.0, 3.33, 29.58], [0.0, 0.74, 28.08], [0.0, 2.58, 27.87], [1.59, 3.04, 26.92], [1.59, 5.18, 26.94]], "relaxed_positions_A": [[3.18, 5.01, 7.84], [0.0, 3.22, 7.57], [1.59, 2.61, 8.38], [1.59, 0.66, 8.45], [1.59, 5.16, 10.35], [1.59, 3.22, 10.3], [0.0, 2.61, 11.21], [3.18, 0.65, 11.22], [3.18, 5.18, 13.06], [3.18, 3.23, 13.06], [1.59, 2.59, 13.97], [1.59, 0.64, 13.97], [1.59, 5.18, 15.81], [1.59, 3.23, 15.81], [0.0, 2.59, 16.73], [0.0, 0.64, 16.73], [3.18, 5.18, 18.57], [3.18, 3.23, 18.57], [1.59, 2.59, 19.49], [1.59, 0.64, 19.49], [1.59, 5.18, 21.31], [1.59, 3.23, 21.33], [0.0, 2.59, 22.25], [0.0, 0.64, 22.21], [0.0, 5.18, 24.03], [0.0, 3.23, 24.1], [1.59, 2.59, 25.02], [1.59, 0.65, 24.91], [1.6, 2.46, 48.35], [1.6, 0.42, 48.45], [0.01, 5.17, 47.58], [0.0, 3.33, 47.33], [0.01, 0.73, 45.82], [0.01, 2.57, 45.6], [1.6, 3.05, 44.71], [1.6, 0.02, 44.64], [1.6, 2.6, 42.62], [1.6, 0.45, 42.53], [0.0, 5.15, 41.6], [0.0, 3.31, 41.44], [0.0, 0.71, 39.9], [0.0, 2.56, 39.73], [1.6, 3.04, 38.81], [1.6, 0.01, 38.72], [1.6, 2.6, 36.7], [1.6, 0.45, 36.61], [0.0, 5.15, 35.69], [0.0, 3.31, 35.52], [0.0, 0.71, 33.98], [0.0, 2.56, 33.82], [1.6, 3.04, 32.89], [1.6, 0.01, 32.8], [1.59, 2.61, 30.77], [1.59, 0.46, 30.71], [0.0, 5.17, 29.79], [0.0, 3.32, 29.59], [0.0, 0.74, 28.1], [0.0, 2.57, 27.88], [1.59, 3.03, 26.92], [1.59, 5.18, 26.94]], "largest_force_eV_per_A": 0.032}, "run_times": ["structure search with the learned potential PET-MAD and D3 (60 atoms): 110 s on 16 vCPUs (Intel Xeon).", "r²SCAN+rVV10 potentials and edges of a bulk crystal in our DFT code, 2 runs (4 to 8 atoms): 5 to 6 s each on 16 vCPUs (AMD EPYC, Intel Xeon).", "HSE06 band edges of a bulk crystal in our DFT code, 2 runs (4 to 8 atoms): 9 s each on 16 vCPUs (AMD EPYC, Intel Xeon).", "r²SCAN+rVV10 relaxation of a slab in our DFT code, 3 runs (28 to 60 atoms): 28 to 84 s each on 16 vCPUs (AMD EPYC).", "r²SCAN+rVV10 single point of a slab in our DFT code, 3 runs (28 to 60 atoms): 17 to 66 s each on 16 vCPUs (AMD EPYC)."]}